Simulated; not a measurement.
{"formula": "Y6RuIr5", "space_group": "Immm", "property": "Bader charges", "method": {"name": "r²SCAN, with Bader's analysis of the density", "program": "our DFT code", "known_error": "In our tests on over 100 crystals, our DFT code's and VASP's mean charges of an element differed by 0.01 e in the median, and by about 0.3 e at most, in perchlorates, where our DFT code's match a calculation with all the electrons."}, "notes": ["Sites are numbered by element in the order of the structure's list, and are given only where an element's atoms differ by 0.05 e or more.", "A Bader charge is not an oxidation state: in a salt it's usually smaller, and in an alloy it also counts how the atoms share the space.", "Our own script averages the atoms' charges, and gives any maximum of the density on a bond between two like atoms of a non-metal or metalloid to those atoms.", "Electrons between the atoms, as in an electride, count as an atom's unless the density has a maximum there.", "The values leave out spin–orbit coupling."], "structure": {"cell": {"a": 4.817, "b": 6.841, "c": 14.45}, "sites": [["Y", "4g", 0, 0.2497, 0], ["Y", "8l", 0, 0.2502, 0.3337], ["Ru", "2b", 0, 0.5, 0.5], ["Ir", "2c", 0.5, 0.5, 0], ["Ir", "4i", 0, 0, 0.1656], ["Ir", "4j", 0.5, 0, 0.3326]], "relaxed_in": "r²SCAN", "starting_structure": "a guess, made by putting other elements into another crystal's structure, and relaxing or resizing it with learned potentials"}, "values": {"mean_charges_e": {"Y": 1.67, "Ru": -1.28, "Ir": -1.74}, "charges_of_unlike_sites_e": {"Ir1": -1.8, "Ir2": -1.77, "Ir3": -1.69}, "mean_basin_volumes_Å3": {"Y": 13.7, "Ru": 23.7, "Ir": 26.4}}, "ground_state": {"method": "r²SCAN", "program": "our DFT code", "energy_above_hull_meV_per_atom": 10, "magnetic_order": "none"}, "run_times": {"this_property": ["Our DFT code, r²SCAN single point with Bader charges (12 atoms, 432 k-points): 14 s on 16 vCPUs (AMD EPYC)."]}}